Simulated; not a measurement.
{"property": "wetting of a surface by a metal: the energies of its first pseudomorphic layers", "metal": "Ta", "substrate": "Pd(110)", "series": ["Whole layers on Pd(110), by the metal", "Whole layers of Ta, by the substrate"], "slab": "The slab was cut from the bulk crystal, and its lowest 3 atoms are held. Its cell has 11 atoms.", "method": "Plane-wave PAW DFT, with a dipole correction, a 17×12 k-mesh shifted off Γ and 0.15 eV of Gaussian smearing, from which the energies are extrapolated to none. r²SCAN+rVV10 (cutoff 450 eV) chose the structures. PBEsol (420 eV), rev-vdW-DF2 (420 eV) and RPBE (420 eV) relaxed those again wherever they give a value, with no wider search. Each of these has its own lattice constant. In the DFT code each final energy had a search for lower electronic states with collinear spins, which doesn't try every magnetic order. There is no spin–orbit, zero-point or thermal term, and no vibrations were calculated. The free atom is in each method's lowest state, which needn't be the real atom's.", "search": "Each layer has one atom in the face's smallest cell. It was relaxed from each deep hollow of the best stack so far. The stacks of two and three were also built whole on the clean slab, with each layer in either of its two deepest places, and relaxed. Each method then relaxed the best again from a shifted start with no symmetry, while the other places may be saddles. The buried layer began as the first, with its atom and the substrate's top one swapped. The face's smallest cell allows nothing with a longer period, such as a slightly denser or looser layer, a dislocation, a ripple, or an alloy or antiferromagnetic order within a layer, any of which could lie lower. The clean face is unreconstructed too, which favours wetting where the real one reconstructs.", "definitions": "A layer's energy is the best stack's with it less the best without it, for each atom, over the unstrained bulk metal. If the first is negative, a whole layer is lower than large islands on this bare surface, so the metal wets it in equilibrium. If it's positive, this pseudomorphic layer alone doesn't wet.", "known_errors": "This method missed our own mark against measurements. In r²SCAN+rVV10 the first layer's sign gave the observed growth in 29 of 35 pairs, and wrongly said 'wets' in 1 and 'does not wet' in 5, while guessing that metals alone are wetted gets 29. Most of the latter misses are cobalt's. Real growth needn't be in equilibrium, and no nitride or carbide was among those pairs. On twelve of their own faces, metals' layers, which should be zero, were within 0.04 eV of it (about 1% of their cohesive energies). The smallest cell can hold a layer that isn't stable. ", "doubts": ["Some of these results are doubtful; see the notes after them."], "layers'_energies_over_the_bulk_metal_eV": {"layer 1": {"r²SCAN+rVV10": 0.02, "PBEsol": -0.04, "rev-vdW-DF2": 0.0, "RPBE": 0.16}, "layer 2": {"r²SCAN+rVV10": 0.2, "PBEsol": 0.12, "rev-vdW-DF2": 0.1, "RPBE": 0.18}, "layer 3": {"r²SCAN+rVV10": 0.07, "PBEsol": 0.09, "rev-vdW-DF2": 0.06, "RPBE": 0.0}}, "agreement_on_the_sign": {"layer 1": "too close to tell, as a value is within 0.04 eV of zero", "layer 2": "all 4 methods agree", "layer 3": "too close to tell, as a value is within 0.04 eV of zero"}, "first_layer's_change_of_the_surface_energy_J_per_m2": {"r²SCAN+rVV10": 0.03, "PBEsol": -0.06, "rev-vdW-DF2": -0.01, "RPBE": 0.22}, "first_layer's_binding_against_free_atoms_eV": {"r²SCAN+rVV10": 8.28, "PBEsol": 8.97, "rev-vdW-DF2": 8.26, "RPBE": 7.32}, "first_layer_buried_under_the_substrate's_top_layer_over_lying_on_it_eV": {"r²SCAN+rVV10": -1.23, "PBEsol": -1.31, "rev-vdW-DF2": -1.3, "RPBE": -1.33}, "free_atom's_unpaired_electrons": {"r²SCAN+rVV10": 3.0, "PBEsol": 3.0, "rev-vdW-DF2": 3.0, "RPBE": 3.0}, "bulk_metal_cohesive_energy_eV": {"r²SCAN+rVV10": 8.31, "PBEsol": 8.93, "rev-vdW-DF2": 8.26, "RPBE": 7.48}, "in_r²SCAN+rVV10": {"surface_cell_ang": [[2.751, 0.0], [0.0, 3.89]], "bulk_metal": "bcc, with a = 3.294 Å", "principal_strains_of_the_layers_percent": {"against fcc (110) at the same volume per atom": [-6.3, -6.3]}, "clean_slab": {"work_function_eV": 4.79}, "with 1 layer": {"neighbours_beneath_from_the_first_layer_up": ["1 Pd at 2.58 Å and 4 Pd at 2.65 Å, and straight above Pd at a depth of 2.58 Å"], "bader_charges_from_the_first_layer_up_e": [0.93], "Hirshfeld_moments_from_the_first_layer_up_muB": [0.67], "top_layer's_d_band_centre_within_-10_to_8_eV_of_the_Fermi_level_eV": 0.32, "work_function_eV": 4.06, "atoms_ang": ["Pd 0.000 0.000 2.000", "Pd 1.376 1.945 3.376", "Pd 0.000 0.000 4.751", "Pd 1.376 1.945 6.141", "Pd 0.000 0.000 7.506", "Pd 1.376 1.945 8.889", "Pd 0.000 0.000 10.272", "Pd 1.376 1.945 11.656", "Pd 0.000 0.000 13.034", "Pd 1.376 1.945 14.456", "Pd 0.000 0.000 15.878", "Ta 1.376 1.945 17.036"]}, "with 2 layers": {"neighbours_beneath_from_the_first_layer_up": ["4 Pd at 2.73 Å and 1 Pd at 2.74 Å, and straight above Pd at a depth of 2.74 Å", "4 Ta at 2.89 Å and 1 Pd at 2.96 Å, and straight above Pd at a depth of 2.96 Å"], "bader_charges_from_the_first_layer_up_e": [0.7, 0.05], "Hirshfeld_moments_from_the_first_layer_up_muB": [-0.03, 0.4], "top_layer's_d_band_centre_within_-10_to_8_eV_of_the_Fermi_level_eV": 0.99, "work_function_eV": 4.27, "atoms_ang": ["Pd 0.000 0.000 2.000", "Pd 1.376 1.945 3.376", "Pd 0.000 0.000 4.751", "Pd 1.376 1.945 6.142", "Pd 0.001 0.000 7.507", "Pd 1.378 1.945 8.890", "Pd 0.004 0.000 10.273", "Pd 1.381 1.945 11.648", "Pd 0.008 0.000 13.044", "Pd 1.384 1.945 14.442", "Pd 0.009 0.000 15.852", "Ta 1.383 1.945 17.179", "Ta 2.758 3.890 18.807"]}, "with 3 layers": {"neighbours_beneath_from_the_first_layer_up": ["5 Pd at 2.70 Å, and straight above Pd at a depth of 2.70 Å", "4 Ta at 2.93 Å and 1 Pd at 2.98 Å, and straight above Pd at a depth of 2.98 Å", "4 Ta at 2.82 Å and 1 Ta at 3.22 Å, and straight above Ta at a depth of 3.22 Å"], "bader_charges_from_the_first_layer_up_e": [0.8, 0.1, -0.07], "Hirshfeld_moments_from_the_first_layer_up_muB": [0.0, -0.02, 0.46], "top_layer's_d_band_centre_within_-10_to_8_eV_of_the_Fermi_level_eV": 0.92, "work_function_eV": 3.97, "atoms_ang": ["Pd 0.000 0.000 2.000", "Pd 1.376 1.945 3.376", "Pd 0.000 0.000 4.751", "Pd 1.376 1.945 6.141", "Pd 0.001 0.000 7.505", "Pd 1.377 1.945 8.887", "Pd 0.002 0.000 10.271", "Pd 1.378 1.945 11.644", "Pd 0.002 0.000 13.041", "Pd 1.378 1.945 14.440", "Pd 0.003 0.000 15.864", "Ta 1.378 1.945 17.139", "Ta 2.754 3.890 18.848", "Ta 4.129 5.836 20.360"]}, "with the buried layer": {"top_atoms_ang": ["Pd 0.000 0.000 13.083", "Pd 1.376 1.945 14.434", "Ta 0.000 0.000 15.757", "Pd 1.376 1.945 17.208"]}}, "notes_on_the_results": {"doubts": ["The program questioned the state or energy of the stack of 1 in r²SCAN+rVV10 (unconfirmed_state), the stack of 1 in RPBE (unconfirmed_state), the stack of 2 in r²SCAN+rVV10 (unconfirmed_state), the stack of 3 in r²SCAN+rVV10 (unconfirmed_state), the stack of 3 in RPBE (unconfirmed_state), the clean slab in r²SCAN+rVV10 (unconfirmed_state) and the clean slab in RPBE (unconfirmed_state).", "The clean slab is magnetic in r²SCAN+rVV10 and RPBE, which may be an artefact, and the energies there include whatever of that magnetism the metal quenches."]}, "run_times": ["r²SCAN+rVV10 relaxation of a bulk metal in the DFT code, 2 runs (1 atoms): 9 to 12 s each on 8 vCPUs (AMD EPYC).", "r²SCAN+rVV10 relaxation of a clean slab (11 atoms): 249 s on 16 vCPUs (AMD EPYC).", "r²SCAN+rVV10 relaxation of whole layers, with the search for lower states, in the DFT code, 16 runs (12 to 14 atoms): 460 to 1,924 s each on 8 vCPUs (AMD EPYC, AMD EPYC 9755, Intel Xeon).", "r²SCAN+rVV10 relaxation of whole layers from a shifted start, with no symmetry, in the DFT code, 4 runs (12 to 14 atoms): 177 to 297 s each on 8 vCPUs (AMD EPYC).", "PBEsol relaxation of a bulk metal in the DFT code, 2 runs (1 atoms): 7 to 8 s each on 8 vCPUs (AMD EPYC).", "PBEsol relaxation of a clean slab (11 atoms): 46 s on 16 vCPUs (AMD EPYC).", "PBEsol relaxation of whole layers, with the search for lower states, in the DFT code, 4 runs (12 to 14 atoms): 177 to 257 s each on 8 vCPUs (AMD EPYC).", "PBEsol relaxation of whole layers from a shifted start, with no symmetry, in the DFT code, 4 runs (12 to 14 atoms): 64 to 162 s each on 8 vCPUs (AMD EPYC).", "rev-vdW-DF2 relaxation of a bulk metal in the DFT code, 2 runs (1 atoms): 9 to 11 s each on 8 vCPUs (AMD EPYC).", "rev-vdW-DF2 relaxation of a clean slab (11 atoms): 37 s on 16 vCPUs (AMD EPYC).", "rev-vdW-DF2 relaxation of whole layers, with the search for lower states, in the DFT code, 4 runs (12 to 14 atoms): 193 to 326 s each on 8 vCPUs (AMD EPYC).", "rev-vdW-DF2 relaxation of whole layers from a shifted start, with no symmetry, in the DFT code, 4 runs (12 to 14 atoms): 79 to 193 s each on 8 vCPUs (AMD EPYC).", "RPBE relaxation of a bulk metal in the DFT code, 2 runs (1 atoms): 9 to 12 s each on 8 vCPUs (AMD EPYC).", "RPBE relaxation of a clean slab (11 atoms): 29 s on 16 vCPUs (AMD EPYC).", "RPBE relaxation of whole layers, with the search for lower states, in the DFT code, 4 runs (12 to 14 atoms): 220 to 677 s each on 8 vCPUs (AMD EPYC).", "RPBE relaxation of whole layers from a shifted start, with no symmetry, in the DFT code, 4 runs (12 to 14 atoms): 162 to 313 s each on 8 vCPUs (AMD EPYC).", "r²SCAN+rVV10 single point of a clean slab, with the search for lower states, in the DFT code (11 atoms): 215 s on 16 vCPUs (AMD EPYC).", "r²SCAN+rVV10 states of a free atom in the DFT code (1 atoms): 49 s on 8 vCPUs (AMD EPYC).", "PBEsol single point of a clean slab, with the search for lower states, in the DFT code (11 atoms): 67 s on 16 vCPUs (AMD EPYC).", "PBEsol states of a free atom in the DFT code (1 atoms): 16 s on 8 vCPUs (AMD EPYC).", "rev-vdW-DF2 single point of a clean slab, with the search for lower states, in the DFT code (11 atoms): 74 s on 16 vCPUs (AMD EPYC).", "rev-vdW-DF2 states of a free atom in the DFT code (1 atoms): 31 s on 8 vCPUs (AMD EPYC).", "RPBE single point of a clean slab, with the search for lower states, in the DFT code (11 atoms): 130 s on 16 vCPUs (AMD EPYC).", "RPBE states of a free atom in the DFT code (1 atoms): 17 s on 8 vCPUs (AMD EPYC)."]}